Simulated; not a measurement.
{"material": "P6₃/mmc BN(0001) on P6₃/mmc WSe₂(0001)", "family": "junctions of semiconductors and insulators", "design": {"substrate": "WSe2", "film": "BN", "fit": 1}, "method": "One abrupt interface between two stoichiometric slabs in vacuum, at 0 K, with the film strained to the substrate. Indices are on the axes of each space group's standard setting. Each crystal was relaxed beforehand in r²SCAN+rVV10 in VASP. The learned potential PET-MAD ranked its faces and endings, and with D3 chose the arrangement, and but for magnetic metals and some other magnets set the film's thinning and inner displacements and each slab's far face, which DFT holds as they are. r²SCAN+rVV10 in our DFT code (PAW, 480 eV, dipole correction) relaxed up to 6 Å on each side of the interface, and the same atoms of each slab alone, for up to three pairs of endings. The values are those of the pair with the highest work of separation less the cost of its two cuts, which is the potential's less what the bare slabs gain in DFT. Band edges are those of the unstrained bulk crystals in HSE06, plus any spin–orbit shift from r²SCAN in VASP, lined up by the atoms' potentials in each slab's middle, and followed to the interface along any field there.", "check_against_measurements": {"summary": "The valence offsets were compared with published measurements on 103 pairs, whatever face was measured, and the conduction offsets on 40, many of them derived from measured gaps. They were 0.91 and 0.93 eV off (root mean square). Half of the valence offsets were within 0.38 eV, but 19 missed by over 1 eV, and the worst by 3.9 eV. Sorted afterwards, those with a face that is said to be made neutral by a partly filled plane, or with a warning of a field, did no better than predicting no change, and those with a gap of over 6 eV were about 1.2 eV off. The work and the dipole are unchecked. About a fifth of the library was added after this comparison: most of its magnets, ordered alloys and semimetals, every crystal of over 24 atoms, and those with Pr, Nd or a noble gas.", "properties": {"valence offset": {"bar": "missed, with a mean error in a change of 0.92 eV, against a bar of 0.35 and 1.76 for predicting no change", "least_change_taken_as_resolved": "0.95 eV"}, "conduction offset": {"bar": "missed, with a mean error in a change of 0.70 eV, against a bar of 0.35 and 1.42 for predicting no change", "least_change_taken_as_resolved": "0.95 eV"}}}, "warnings": ["Nothing tests how far the two crystals would react in time, or whether this interface could be grown. Other faces, endings or oxygen contents can give very different values."], "substrate": {"formula": "WSe2", "space_group": "P6_3/mmc", "lattice_lengths_A": [3.299, 3.299, 13.083], "face": "(0001)", "cells_in_the_ending": 1, "outer_planes_before_relaxing": "Se, W at 1.7 Å", "on_the_relaxed_bare_face": "each element's outermost atom lies at a depth of 0.0 Å for Se and 1.7 Å for W", "hse06_gap_eV": 1.42, "r2scan_rvv10_gap_without_spin_orbit_coupling_eV": 1.12, "spin_orbit_coupling_included": true, "bare_ionisation_energy_eV": 5.12, "bare_electron_affinity_eV": 3.7}, "film": {"formula": "BN", "space_group": "P6_3/mmc", "lattice_lengths_A": [2.502, 2.502, 6.471], "face": "(0001)", "cells_in_the_ending": 1, "outer_planes_before_relaxing": "BN, BN at 3.2 Å", "on_the_relaxed_bare_face": "each element's outermost atom lies at a depth of 0.0 Å for B and 0.0 Å for N", "note": "The lattice lengths are the unstrained crystal's, and the bare levels the strained film's.", "hse06_gap_eV": 5.52, "r2scan_rvv10_gap_without_spin_orbit_coupling_eV": 4.72, "spin_orbit_coupling_included": false, "bare_ionisation_energy_eV": 6.56, "bare_electron_affinity_eV": 1.05}, "fit": "7 cells of BN(0001) on 4 of WSe₂(0001), with [1-540] along [11-20], in 37.7 Å² and 132 atoms; the film is strained by −0.3% and −0.3% in the plane and +0.2% along its normal", "values": {"valence_offset_eV": -1.66, "conduction_offset_eV": 2.44, "work_of_separation_J_per_m2": 0.35, "shortest_distance_across_A": 3.47, "interface_dipole_eV": -0.21, "alignment": "straddling (type I), with the lower conduction edge in WSe₂ and the higher valence edge in WSe₂"}, "standard_errors": {}, "definitions": {"valence_offset_eV": "The film's valence edge less the substrate's.", "conduction_offset_eV": "The film's conduction edge less the substrate's.", "work_of_separation_J_per_m2": "The energy to part the interface into two relaxed slabs, with the film still strained.", "shortest_distance_across_A": "The shortest distance between an atom of the substrate and one of the film.", "interface_dipole_eV": "How far joining raises the film's levels against the substrate's, from where a common vacuum level puts them."}, "search": ["the learned potential PET-MAD, with D3's dispersion, relaxed 32 placings, and has a work of separation of 0.37 J/m² for this one", "WSe₂ ends, before relaxing and in one cell of its face, in Se, W at 1.7 Å", "BN ends, before relaxing and in one cell of its face, in BN, BN at 3.2 Å"], "other_endings": [], "bonding": "shortest distance across 3.47 Å (N–Se, the film's atom first); contacts within 1.17 times their covalent radii and 0.7 Å of both atoms' shortest: none", "structure": {"cell_A": [[6.599, 0.0, 0.0], [-3.299, 5.715, 0.0], [0.0, 0.0, 57.6]], "symbols": "Se W Se Se W Se Se W Se Se W Se Se W Se Se W Se Se W Se Se W Se Se W Se Se W Se Se W Se Se W Se Se W Se Se W Se Se W Se Se W Se B N B N B N B N B N B N B N B N B N B N B N B N B N B N B N B N B N B N B N B N B N B N B N B N B N B N B N B N B N B N B N B N B N B N B N B N B N B N B N B N B N B N", "substrate_atoms": 48, "positions_from_the_learned_potential_A": [[1.66, 0.95, 7.26], [0.0, 1.9, 8.93], [1.65, 0.95, 10.59], [-0.0, 1.9, 13.9], [1.65, 0.95, 15.57], [-0.0, 1.9, 17.24], [1.65, 0.95, 20.45], [-0.0, 1.9, 22.11], [1.65, 0.95, 23.78], [-0.01, 1.94, 27.07], [1.64, 0.98, 28.73], [-0.01, 1.94, 30.4], [0.01, 3.8, 7.26], [-1.65, 4.76, 8.93], [0.0, 3.8, 10.59], [-1.65, 4.76, 13.9], [-0.0, 3.81, 15.57], [-1.65, 4.76, 17.24], [-0.0, 3.81, 20.45], [-1.65, 4.76, 22.11], [-0.0, 3.81, 23.78], [-1.66, 4.79, 27.07], [-0.01, 3.84, 28.73], [-1.66, 4.79, 30.4], [4.96, 0.95, 7.26], [3.3, 1.9, 8.93], [4.95, 0.95, 10.59], [3.3, 1.9, 13.9], [4.95, 0.95, 15.57], [3.3, 1.9, 17.24], [4.95, 0.95, 20.45], [3.3, 1.9, 22.11], [4.95, 0.95, 23.78], [3.29, 1.94, 27.07], [4.94, 0.99, 28.73], [3.29, 1.94, 30.39], [3.31, 3.8, 7.26], [1.65, 4.76, 8.93], [3.3, 3.8, 10.59], [1.65, 4.76, 13.9], [3.3, 3.81, 15.57], [1.65, 4.76, 17.24], [3.3, 3.81, 20.45], [1.65, 4.76, 22.11], [3.3, 3.81, 23.78], [1.64, 4.79, 27.07], [3.29, 3.84, 28.73], [1.64, 4.79, 30.39], [-0.5, 4.25, 50.34], [-0.97, 5.61, 50.33], [-0.98, 5.59, 47.02], [-0.51, 4.23, 47.02], [-0.51, 4.25, 43.66], [-0.98, 5.61, 43.66], [-0.98, 5.61, 40.42], [-0.51, 4.25, 40.42], [-0.51, 4.23, 37.07], [-0.98, 5.59, 37.08], [-0.98, 5.58, 33.76], [-0.51, 4.22, 33.76], [0.91, 0.16, 50.34], [0.44, 1.52, 50.33], [0.43, 1.51, 47.02], [0.9, 0.15, 47.02], [0.9, 0.16, 43.66], [0.43, 1.52, 43.66], [0.43, 1.52, 40.42], [0.9, 0.16, 40.42], [0.9, 0.15, 37.07], [0.43, 1.51, 37.07], [0.43, 1.5, 33.76], [0.9, 0.14, 33.76], [3.74, 3.43, 50.34], [3.27, 4.79, 50.33], [3.26, 4.78, 47.02], [3.73, 3.42, 47.02], [3.73, 3.43, 43.66], [3.26, 4.79, 43.66], [3.26, 4.79, 40.42], [3.73, 3.43, 40.42], [3.73, 3.42, 37.07], [3.26, 4.78, 37.07], [3.26, 4.76, 33.76], [3.73, 3.4, 33.75], [-0.97, 1.8, 50.34], [-1.44, 3.16, 50.33], [-1.46, 3.14, 47.02], [-0.99, 1.78, 47.02], [-0.98, 1.8, 43.66], [-1.45, 3.16, 43.66], [-1.45, 3.16, 40.42], [-0.98, 1.8, 40.42], [-0.98, 1.78, 37.08], [-1.45, 3.14, 37.07], [-1.45, 3.13, 33.75], [-0.98, 1.77, 33.77], [1.85, 5.06, 50.34], [4.68, 0.71, 50.33], [4.67, 0.7, 47.02], [1.84, 5.05, 47.02], [1.85, 5.06, 43.66], [4.67, 0.71, 43.66], [4.67, 0.71, 40.42], [1.85, 5.06, 40.42], [1.85, 5.05, 37.08], [4.67, 0.7, 37.08], [4.67, 0.68, 33.77], [1.84, 5.03, 33.79], [1.38, 2.61, 50.34], [0.91, 3.97, 50.33], [0.9, 3.96, 47.02], [1.37, 2.6, 47.02], [1.38, 2.61, 43.66], [0.9, 3.97, 43.66], [0.9, 3.97, 40.42], [1.38, 2.61, 40.42], [1.37, 2.6, 37.07], [0.9, 3.96, 37.07], [0.9, 3.95, 33.76], [1.37, 2.59, 33.76], [3.27, 0.98, 50.34], [2.8, 2.34, 50.33], [2.79, 2.33, 47.02], [3.26, 0.97, 47.02], [3.26, 0.98, 43.66], [2.79, 2.34, 43.66], [2.79, 2.34, 40.42], [3.26, 0.98, 40.42], [3.26, 0.97, 37.08], [2.79, 2.33, 37.07], [2.79, 2.31, 33.76], [3.26, 0.95, 33.77]], "relaxed_positions_A": [[1.66, 0.95, 7.26], [0.0, 1.9, 8.93], [1.65, 0.95, 10.59], [0.0, 1.9, 13.9], [1.65, 0.95, 15.57], [0.0, 1.9, 17.24], [1.65, 0.95, 20.45], [0.0, 1.9, 22.11], [1.65, 0.95, 23.78], [-0.01, 1.93, 27.03], [1.64, 0.98, 28.7], [-0.01, 1.93, 30.37], [0.01, 3.8, 7.26], [-1.65, 4.76, 8.93], [0.0, 3.8, 10.59], [-1.65, 4.76, 13.9], [0.0, 3.81, 15.57], [-1.65, 4.76, 17.24], [0.0, 3.81, 20.45], [-1.65, 4.76, 22.11], [0.0, 3.81, 23.78], [-1.66, 4.79, 27.03], [-0.01, 3.84, 28.7], [-1.66, 4.79, 30.37], [4.96, 0.95, 7.26], [3.3, 1.9, 8.93], [4.95, 0.95, 10.59], [3.3, 1.9, 13.9], [4.95, 0.95, 15.57], [3.3, 1.9, 17.24], [4.95, 0.95, 20.45], [3.3, 1.9, 22.11], [4.95, 0.95, 23.78], [3.29, 1.93, 27.03], [4.94, 0.98, 28.7], [3.29, 1.93, 30.37], [3.31, 3.8, 7.26], [1.65, 4.76, 8.93], [3.3, 3.8, 10.59], [1.65, 4.76, 13.9], [3.3, 3.81, 15.57], [1.65, 4.76, 17.24], [3.3, 3.81, 20.45], [1.65, 4.76, 22.11], [3.3, 3.81, 23.78], [1.64, 4.79, 27.03], [3.29, 3.84, 28.7], [1.64, 4.79, 30.36], [-0.51, 4.24, 50.22], [-0.98, 5.6, 50.22], [-0.99, 5.58, 46.9], [-0.52, 4.22, 46.9], [-0.51, 4.23, 43.54], [-0.99, 5.6, 43.54], [-0.99, 5.6, 40.3], [-0.51, 4.23, 40.3], [-0.51, 4.23, 37.07], [-0.98, 5.59, 37.07], [-0.98, 5.58, 33.79], [-0.51, 4.22, 33.78], [0.91, 0.15, 50.22], [0.44, 1.51, 50.22], [0.43, 1.5, 46.9], [0.9, 0.14, 46.9], [0.9, 0.15, 43.54], [0.43, 1.51, 43.54], [0.43, 1.51, 40.3], [0.9, 0.15, 40.3], [0.9, 0.15, 37.07], [0.43, 1.51, 37.07], [0.43, 1.5, 33.79], [0.9, 0.14, 33.79], [3.74, 3.42, 50.22], [3.26, 4.78, 50.22], [3.25, 4.77, 46.9], [3.72, 3.41, 46.9], [3.73, 3.42, 43.54], [3.26, 4.78, 43.54], [3.26, 4.78, 40.3], [3.73, 3.42, 40.3], [3.73, 3.42, 37.07], [3.26, 4.78, 37.07], [3.26, 4.76, 33.79], [3.73, 3.4, 33.78], [-0.98, 1.79, 50.22], [-1.45, 3.15, 50.22], [-1.46, 3.13, 46.9], [-0.99, 1.77, 46.9], [-0.99, 1.79, 43.54], [-1.46, 3.15, 43.54], [-1.46, 3.15, 40.3], [-0.99, 1.79, 40.3], [-0.98, 1.78, 37.07], [-1.45, 3.14, 37.07], [-1.45, 3.13, 33.78], [-0.98, 1.77, 33.79], [1.85, 5.05, 50.22], [4.68, 0.7, 50.22], [4.67, 0.69, 46.9], [1.84, 5.04, 46.9], [1.84, 5.05, 43.54], [4.67, 0.7, 43.54], [4.67, 0.7, 40.3], [1.84, 5.05, 40.3], [1.85, 5.05, 37.07], [4.67, 0.7, 37.07], [4.67, 0.68, 33.81], [1.85, 5.04, 33.82], [1.38, 2.6, 50.22], [0.91, 3.96, 50.22], [0.9, 3.95, 46.9], [1.37, 2.59, 46.9], [1.37, 2.6, 43.54], [0.9, 3.96, 43.54], [0.9, 3.96, 40.3], [1.37, 2.6, 40.3], [1.37, 2.6, 37.07], [0.9, 3.96, 37.07], [0.9, 3.95, 33.8], [1.37, 2.59, 33.78], [3.26, 0.97, 50.22], [2.79, 2.33, 50.22], [2.78, 2.32, 46.9], [3.25, 0.96, 46.9], [3.26, 0.97, 43.54], [2.79, 2.33, 43.54], [2.79, 2.33, 40.3], [3.26, 0.97, 40.3], [3.26, 0.97, 37.07], [2.79, 2.33, 37.07], [2.79, 2.31, 33.78], [3.26, 0.95, 33.8]], "largest_force_eV_per_A": 0.019}, "run_times": ["structure search with the learned potential PET-MAD and D3 (132 atoms): 503 s on 16 vCPUs (AMD EPYC).", "r²SCAN+rVV10 potentials and edges of a bulk crystal in our DFT code, 2 runs (4 to 6 atoms): 3 to 6 s each on 16 vCPUs (AMD EPYC).", "HSE06 band edges of a bulk crystal in our DFT code, 2 runs (4 to 6 atoms): 4 to 15 s each on 16 vCPUs (AMD EPYC).", "r²SCAN+rVV10 relaxation of a slab in our DFT code, 3 runs (48 to 132 atoms): 37 to 306 s each on 16 vCPUs (AMD EPYC, Intel Xeon).", "r²SCAN+rVV10 single point of a slab in our DFT code, 3 runs (48 to 132 atoms): 19 to 123 s each on 16 vCPUs (AMD EPYC)."]}